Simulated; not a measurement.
{"formula": "LaAs3O9", "space_group": "C222_1", "property": "Pockels effect", "method": {"name": "r²SCAN perturbation theory for χ⁽²⁾, the Raman tensors, the Born charges and the vibrations at Γ, in a clamped cell at 0 K and at low optical frequency", "program": "The DFT code, with our own scripts for combining those by Veithen, Gonze and Ghosez's formula", "known_error": "The error of these figures isn't known, since our tests against measurement counted no such run."}, "notes": ["The remaining notes are on the crystal's structure and ground state.", "The gap in r²SCAN is typically 20 to 30% too narrow, by our tests."], "caution": "The crystal's structure or ground state is in some doubt; see the notes after the results.", "structure": {"cell": {"a": 9.034, "b": 11.713, "c": 7.653}, "sites": [["La", "4a", 0.1201, 0, 0], ["As", "4a", 0.7478, 0, 0], ["As", "8c", 0.0188, 0.3241, 0.4561], ["O", "4b", 0, 0.3879, 0.25], ["O", "8c", 0.0097, 0.1868, 0.0471], ["O", "8c", 0.1339, 0.3874, 0.9391], ["O", "8c", 0.1485, 0.025, 0.6742], ["O", "8c", 0.1716, 0.3733, 0.5411]], "relaxed_in": "r²SCAN", "starting_structure": "a guess, made by putting other elements into another crystal's structure, and relaxing or resizing it with learned potentials"}, "values": {"largest_r_pm_per_V": null, "largest_n3r_pm_per_V": null, "largest_n3r_over_the_permittivity_along_the_field_pm_per_V": null}, "ground_state": {"method": "r²SCAN", "program": "dft", "energy_above_hull_meV_per_atom": 31, "magnetic_order": "none"}, "notes_on_the_results": {"notes": ["This run failed a check, so its figures are only in these notes, as calculated, and aren't given as values. A polar vibration, at 12 cm⁻¹, is too near zero to tell whether the crystal would distort, since for such a vibration a real frequency under 31 cm⁻¹ can't be told from an imaginary one. That vibration's kinetic energy is 91% O. The polar vibrations' springs are so weak, above all that of the one at 27 cm⁻¹, that an error of 0.06 eV/Å² in the force constants could change the result by more than a quarter. That vibration's kinetic energy is 53% O, 24% La and 24% As.", "The electrons' response keeps r²SCAN's own gap, which is about 4.0 eV on its k-mesh, though a mesh can miss the band edges. The cell is clamped, as above its acoustic resonances, so the part that a piezoelectric strain adds is left out.", "r in pm/V, with its electrons' and its ions' parts in brackets, and x, y and z along a, b and c: r₆₃ = +2.27 (+0.27, +2.00), r₅₂ = −1.25 (+0.29, −1.54), r₄₁ = +0.80 (+0.30, +0.50), and symmetry gives the rest.", "The largest coefficient for any polarisation of the light and direction of the field is 2.27 pm/V, for light polarised at θ = 90° from z and φ = 45° from x, and a field along c. The clamped permittivity along that field is 9.33.", "Of that coefficient, taken as positive, the electrons give +0.27 pm/V and the ions +2.00. The ions' largest parts come from the vibrations at 27 cm⁻¹ (+0.78 pm/V, with its kinetic energy 53% on O, 24% on La and 24% on As), 104 cm⁻¹ (+0.61 pm/V, with 66% on O, 18% on La and 17% on As) and 41 cm⁻¹ (+0.50 pm/V, with 70% on O and 28% on As). With the force constants stiffer by an assumed error of 0.06 eV/Å², the largest r would be about 1.73 pm/V. With them as much softer, it could change far more.", "The electrons' refractive index n at low frequency is 1.764 for light polarised along a, 1.749 along b and 1.684 along c. A field E changes the refractive index n by −n³rE/2.", "The product n³r reaches 12.3 pm/V, for about the same light and field as r.", "The ratio of n³r to the clamped permittivity along the field reaches 1.32 pm/V, for about the same light and field as r.", "The remaining notes are on the crystal's structure and ground state.", "Learned potentials relaxed some other structures of this formula and put them higher, and DFT didn't calculate them, so one may still be lower."]}, "run_times": {"this_property": ["r²SCAN DFPT Raman tensors and χ⁽²⁾ with their ground state (26 atoms, 18 k-points, 4×4×4 k-mesh for the density and further k-points of its own for the field's response): 7.3 min on 16 vCPUs (Intel Xeon).", "r²SCAN DFPT Γ-point phonons, permittivity and Born charges with their ground state (26 atoms, 3×3×3 k-mesh, further k-points of its own for the field's response): 60 s on 16 vCPUs (AMD EPYC).", "Together these used 2.2 vCPU-hours."]}}